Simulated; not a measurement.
{"property": "local vibrational modes of a defect", "host": "β-Si₃N₄", "formula": "Si3N4", "defect": "Al on a site of Si paired with C on a site of Si", "symbol": "Al_Si–C_Si", "charge": "0", "space_group_of_the_host": "P6_3/m", "series": ["Local modes of C on a site of Si paired with another defect, in β-Si₃N₄", "Local modes of Al_Si–C_Si in β-Si₃N₄, by charge", "Local modes of Al_Si–C_Si(0) across hosts"], "method": "Every value is calculated by DFT, and not measured, in the plane-wave PAW program VASP 6.6.1, and is in the meta-GGA r²SCAN unless it's under another method's name. The cell has 84 sites, on the lattice of r²SCAN in our DFT code, with one mean-value k-point, a cutoff of 500 eV and the PAW files Al, C_GW_new, N_GW_new and Si. Each run began with a rough one in PBEsol. The form and spin that it starts from were the lowest at this charge in HSE06, in a search of many sites, shapes and spins in our DFT code, on an earlier build, in which this charge is stable for some Fermi levels. That leaves out states whose carrier spreads into the host's bands. Such a search misses a lower form in about 4% of cases. r²SCAN relaxed that start, and moved the light atom (C#1) by ±0.02 Å along three axes. The other force constants began as the perfect supercell's in r²SCAN, with guessed springs for new bonds. Those that a local mode needs were then calculated, by further moves along it, until at least 95% of it lay along calculated moves. That analysis is by our own code. To compare methods, the screened hybrid HSE06 and the GGAs PBEsol and RPBE were each set to relax the defect in that cell, and to move it there along the highest of those modes, up to three (only the highest of a degenerate set), allowing for a small change in their shape. All keep that one lattice. Each method's own would change its values. There is no dispersion term, spin–orbit coupling, temperature or zero-point expansion of the lattice.", "lab_check": "For modes of heavier atoms, r²SCAN passed a check against 45 measured lines in semiconductors, with none in an oxide. It found no mode for one. Its harmonic values of the rest were 2.0% off on average and 9% at worst, and its changes between defects in one host were 8% off, with the right sign in 269 of the 270 that were over 3%. HSE06 was about 2% off, and PBEsol and RPBE 3 to 4% too low. Over both H and heavier atoms, 45 isotope shifts were 4.6% off. Most of the measured lines were read in abstracts, reviews and tables, and no mode in a gap of the host's bands was among them.", "known_error": "In 95 defects in oxides, nitrides and other crystals with wide gaps, a cell of about twice this size changed local modes by 0.5% on average and 2.6% at most, but for one that relaxed otherwise. A 2×2×2 k-mesh changed those of about 120 defects by 0.2% on average and 3% at most. Harder PAW files at 950 eV changed 115 defects' modes by 0.5% on average and 7% at most. Moving every atom changed three defects' by at most 0.2%. A mode near a band's edge can count as local in one cell and not in another, and one can be missed if it's weakly localised, above all in a gap, or if it lies mostly on a displaced neighbour. Under 1,000 cm⁻¹ HSE06's values, which come from its forces, are now and then rough. ", "definitions": "A local mode here lies outside the perfect crystal's phonon bands (over 1% above their top, or in a gap and 2.5% clear of them), and has at least 30% of its kinetic energy on the light atoms and their neighbours. The defect's other atoms may have modes of their own, which are given apart, and only where they were calculated and lie over 2% above the bands. The point group is that of the atoms within about 3 Å of the defect, to 0.05 Å. Modes that it makes degenerate are given as one, at their mean, since the cell's shape and its k-points can split them, and can lower the point group too. Wavenumbers are harmonic unless they're called anharmonic, and are for each element's commonest isotope. Whether a mode shows in infrared absorption or Raman scattering isn't calculated. A light atom's force constants and own wavenumbers are with every other atom held, along its three principal axes, and aren't lines of a spectrum. Its quartiles are those of the wavenumbers among which its kinetic energy along that axis is shared once all atoms move. Inside the host's bands these are rough, since they rest mostly on the perfect crystal's force constants, and are no sharp lines. A small v is a vacancy.", "structure_in_r²SCAN": {"shape": "One Al lies on a 4-fold site of Si, with 4 N at 1.81 to 1.92 Å. One C lies 0.71 Å from a 4-fold site of Si, with 3 N at 1.36 to 1.41 Å. Those two atoms are 2.90 Å apart.", "point_group": "C1", "atoms_Å": {"C#1": "0.000 0.000 0.000", "N#2": "0.697 0.027 1.168", "N#3": "-1.388 0.104 0.018", "N#4": "0.667 -0.019 -1.244", "Al#5": "0.028 -0.682 2.822", "Si#6": "-2.379 0.476 -1.430", "Si#7": "2.237 0.856 1.411", "N#8": "-0.212 -2.557 0.074"}, "largest_force_left_eV/Å": 0.007}, "electrons_in_r²SCAN": {"net_spin_μB": 1, "moments_in_the_atoms'_spheres_μB": {"N#8": 0.54}, "least_gap_within_one_spin_at_the_k_point_eV": 1.52, "energies_of_other_net_spins_above_it_unrelaxed_eV": {"3 μB": 3.84}}, "top_of_the_host's_phonon_bands_in_r²SCAN": "1121 cm⁻¹, from the force constants of a perfect cell of 168 sites. Those lack the long-range field of the longest longitudinal optical waves, which may lie higher, or in a gap. Without that field a gap among the optical bands can also close, and a mode in it then isn't listed.", "local_modes": [{"r²SCAN_wavenumber_cm⁻¹": 1315, "degeneracy": 1, "lies": "17% above the host's phonon bands", "shares_of_its_kinetic_energy": {"C#1": 0.64, "N#2": 0.23, "N#3": 0.04, "N#4": 0.02}, "moves_for_a_longest_of_1": {"C#1": "-0.67 -0.03 -0.74", "N#2": "0.32 0.03 0.44", "N#3": "0.20 -0.03 0.12", "N#4": "0.11 0.05 0.13"}, "changes_of_bonds_with_those_moves": {"C#1–N#2": 1.52, "C#1–N#3": -0.86, "C#1–N#4": -0.39}, "direction_of_C#1's_move": "42° from the c axis", "isotopes_in_r²SCAN": [{"change": "¹³C in place of ¹²C at C#1", "wavenumber_cm⁻¹": 1283, "shift_cm⁻¹": -32.6}, {"change": "¹⁵N in place of ¹⁴N at N#2", "wavenumber_cm⁻¹": 1306, "shift_cm⁻¹": -9.3}], "by_method_cm⁻¹": {"r²SCAN": 1315, "HSE06": 1345, "PBEsol": 1322, "RPBE": 1314}, "methods'_range_as_%_of_their_mean": 2.3}, {"r²SCAN_wavenumber_cm⁻¹": 1227, "degeneracy": 1, "lies": "9% above the host's phonon bands", "shares_of_its_kinetic_energy": {"C#1": 0.58, "N#3": 0.16, "N#4": 0.07, "N#2": 0.05}, "moves_for_a_longest_of_1": {"C#1": "-0.75 -0.01 0.66", "N#2": "0.05 0.04 -0.26", "N#3": "0.46 -0.06 -0.13", "N#4": "0.21 0.02 -0.24", "Si#6": "-0.02 0.00 0.06"}, "changes_of_bonds_with_those_moves": {"C#1–N#2": -0.38, "C#1–N#3": -1.22, "C#1–N#4": 1.24}, "direction_of_C#1's_move": "49° from the c axis", "isotopes_in_r²SCAN": [{"change": "¹³C in place of ¹²C at C#1", "wavenumber_cm⁻¹": 1200, "shift_cm⁻¹": -27.0}, {"change": "¹⁵N in place of ¹⁴N at N#3", "wavenumber_cm⁻¹": 1221, "shift_cm⁻¹": -6.1}], "by_method_cm⁻¹": {"r²SCAN": 1227, "HSE06": 1260, "PBEsol": 1233, "RPBE": 1226}, "methods'_range_as_%_of_their_mean": 2.8}, {"r²SCAN_wavenumber_cm⁻¹": 760, "degeneracy": 1, "lies": "in the gap between the host's phonon bands, from 735 to 854 cm⁻¹, but so near them that the longest longitudinal optical waves, which the cell lacks, may reach it", "motion": "It's mostly a motion of other atoms, with under a tenth of its kinetic energy on C#1.", "shares_of_its_kinetic_energy": {"N#2": 0.3, "N#3": 0.23, "N#4": 0.11, "Si#7": 0.07, "C#1": 0.07, "Si#6": 0.06}, "moves_for_a_longest_of_1": {"C#1": "-0.25 0.44 -0.04", "N#2": "-0.66 -0.71 0.22", "N#3": "-0.29 -0.03 -0.82", "N#4": "0.49 0.12 0.34", "Al#5": "0.03 0.14 -0.07", "Si#6": "0.20 -0.08 0.25", "Si#7": "0.27 0.22 0.00", "N#8": "0.01 0.23 0.03"}, "isotopes_in_r²SCAN": [{"change": "¹³C in place of ¹²C at C#1", "wavenumber_cm⁻¹": 759, "shift_cm⁻¹": -1.6}], "by_method_cm⁻¹": {"r²SCAN": 760, "HSE06": 766, "PBEsol": 757, "RPBE": 764}, "methods'_range_as_%_of_their_mean": 1.1}], "light_atoms_in_r²SCAN": [{"atom": "C#1", "neighbours_Å": {"N#2": 1.36, "N#3": 1.392, "N#4": 1.412}, "principal_axes": [{"axis": "-0.71 -0.04 -0.70", "force_constant_eV/Å²": 55.6, "own_wavenumber_cm⁻¹": 1123, "quartiles_cm⁻¹": [690, 1320, 1320]}, {"axis": "-0.70 0.00 0.71", "force_constant_eV/Å²": 47.8, "own_wavenumber_cm⁻¹": 1041, "quartiles_cm⁻¹": [650, 1230, 1230]}, {"axis": "0.03 -1.00 0.02", "force_constant_eV/Å²": 17.2, "own_wavenumber_cm⁻¹": 624, "quartiles_cm⁻¹": [440, 660, 710]}]}], "bonds_by_method_Å": {"mean from C#1 to N#2, N#3 and N#4": {"r²SCAN": 1.388, "HSE06": 1.383, "PBEsol": 1.387, "RPBE": 1.39}}, "host_crystal": {"primitive_cell_Å": ["0.0000 0.0000 -2.9061", "3.8027 -6.5865 0.0000", "-7.6055 0.0000 0.0000"], "supercell_matrices": {"84 sites": [[2, 1, 0], [2, -1, -1], [-2, 0, -1]]}}, "run_times": ["r²SCAN relaxation, force constants and local modes, in VASP, in the small cell (84 atoms): 4,176 s on 16 vCPUs (AMD EPYC).", "HSE06 relaxation and displacements, in VASP, in the small cell (84 atoms): 2,048 s on 32 vCPUs (Intel Xeon).", "PBEsol relaxation and displacements, in VASP, in the small cell (84 atoms): 389 s on 16 vCPUs (Intel Xeon).", "RPBE relaxation and displacements, in VASP, in the small cell (84 atoms): 626 s on 16 vCPUs (AMD EPYC).", "r²SCAN single point at another spin, in VASP, in the small cell (84 atoms): 156 s on 16 vCPUs (AMD EPYC)."]}